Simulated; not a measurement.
{"formula": "BaLaNi2", "space_group": "Amm2", "property": "orbital make-up of the electronic states", "method": {"name": "r²SCAN, with Löwdin's projections of the states", "program": "our DFT code", "known_error": "In our tests on 61 crystals, our DFT code and VASP agreed within 0.05 eV on a centre and 1 point on a share nine times in ten, but another choice of orbitals often changes a share by 10 to 60% of itself, and typically moves a centre by 0.1 eV, or by 0.3 for an early metal's d and 0.7 for a metal's p."}, "notes": ["Our DFT code projects the states on free atoms' orbitals, made orthogonal by Löwdin's method, and our own script averages over energy, so counts and shares are approximate.", "A shell's centre is the mean energy of the middle 80% of its filled states, over all its element's atoms, and its marks are the means around their 10% and 90% points. Its count includes its share of the bonds, so a formally empty shell has one too.", "Energies are from the Fermi level, and states are counted down to −12 eV, or −17 for Ba 5p and La 5d. A shell may have gaps between its marks, so its centre is a mean and needn't be a level. Weight in a distant band can pull a mark far out, and the centre too.", "Densities of states are of both spins, and are converged to about 5%, except beside narrow peaks and in dips. Those at the Fermi level are averaged over about 0.1 eV, so beside a steep edge they take in its tail.", "The rest of the states lies in shells that aren't named, such as most elements' outer s, or in no orbital, as between the atoms. Most metals' empty p shells aren't projected on, so their neighbours' counts and shares take in part of that weight.", "The empty d shell of Ba is projected on for the shares, and not for the counts.", "The d shells of Ba and La are wide enough to take in part of the neighbours' states, so their weight in the filled states and at the Fermi level can be too high.", "The f shell of La is empty in the free atom, so its count is mixed in from other states, and its weight in the filled states and at the Fermi level depends much on the projection.", "These states are calculated without spin–orbit coupling, which would split Ba 5p."], "caution": "The crystal's structure or ground state is in some doubt; see the notes after the results.", "values": {"filled_shells": {"Ba 5p": {"electrons_per_atom": 5.9, "centre_eV": -13.86, "lower_mark_eV": -14.1, "upper_mark_eV": -13.6}, "La 5d": {"electrons_per_atom": 2.4, "centre_eV": -1.94, "lower_mark_eV": -3.5, "upper_mark_eV": -0.3}, "La 4f": {"electrons_per_atom": 0.2, "centre_eV": -1.63, "lower_mark_eV": -2.8, "upper_mark_eV": -0.4}, "Ni 3d": {"electrons_per_atom": 9.0, "centre_eV": -1.72, "lower_mark_eV": -2.6, "upper_mark_eV": -0.8}}, "states_at_the_fermi_level_per_eV_per_atom": 1.01, "mean_states_per_eV_per_atom_in_ranges_from_the_fermi_level": {"−1.5 to 0 eV": 1.6, "−0.3 to 0 eV": 0.81, "0 to 0.3 eV": 0.73, "0 to 1.5 eV": 1.05}, "shares_at_the_fermi_level_percent": {"Ni 3d": 30, "La 5d": 26, "Ba 5d": 21, "La 4f": 2, "the rest": 21}, "states_at_the_fermi_level_per_eV_per_atom_of_its_element": {"Ba 5d": 0.83, "La 5d": 1.07, "La 4f": 0.078, "Ni 3d": 0.6}}, "structure": {"cell": {"a": 4.121, "b": 4.078, "c": 13.069}, "sites": [["Ba", "2a", 0, 0, 0], ["La", "2b", 0.5, 0, 0.2592], ["Ni", "2a", 0, 0, 0.7068], ["Ni", "2b", 0.5, 0, 0.6167]], "relaxed_in": "r²SCAN", "starting_structure": "a guess, made by putting other elements into a structure that a learned potential had relaxed, and scaling its cell"}, "ground_state": {"method": "r²SCAN", "program": "our DFT code", "energy_above_hull_meV_per_atom": 153, "magnetic_order": "none"}, "notes_on_the_results": {"notes": ["Within 1.5 eV of the Fermi level the density of states, per eV and atom and averaged over about 0.1 eV, is highest (3.18) at −1.40 eV. It stays above half of that from −2.58 to −1.27 eV, which reaches beyond those 1.5 eV. Within 1.5 eV of the Fermi level it is lowest (0.46) at −0.30 eV.", "The remaining notes are on the crystal's structure and ground state.", "The crystal's relaxation moved far from the starting structure."]}, "run_times": {"this_property": ["Our DFT code, r²SCAN single point with density of states, 2 runs (4 atoms, 9×9×9 k-mesh, 4,624-point k-mesh for the density of states): 29 to 35 s each on 16 vCPUs (AMD EPYC).", "Of these, the runs added for the analysis of the shells (methods run: r²SCAN) used 9.3 vCPU-minutes.", "Of these, the runs added for the analysis of the Fermi level (methods run: r²SCAN) used 7.7 vCPU-minutes.", "A calculation may also rest on runs that weren't added for it."]}}